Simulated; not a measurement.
{"formula": "Sr4HfP4", "space_group": "P-43n", "property": "orbital make-up of the electronic states", "method": {"name": "r²SCAN+rVV10, with Löwdin's projections of the states", "program": "our DFT code", "known_error": "In our tests on 61 crystals, our DFT code and VASP agreed within 0.05 eV on a centre and 1 point on a share nine times in ten, but another choice of orbitals often changes a share by 10 to 60% of itself, and typically moves a centre by 0.1 eV, or by 0.3 for an early metal's d and 0.7 for a metal's p."}, "notes": ["Our DFT code projects the states on free atoms' orbitals, made orthogonal by Löwdin's method, and our own script averages over energy, so counts and shares are approximate.", "A shell's centre is the mean energy of the middle 80% of its filled states, over all its element's atoms, and its marks are the means around their 10% and 90% points. Its count includes its share of the bonds, so a formally empty shell has one too.", "Energies are from the valence-band top, and states are counted down to −17 eV. A shell may have gaps between its marks, so its centre is a mean and needn't be a level. Weight in a distant band can pull a mark far out, and the centre too.", "The shares of the highest filled and the lowest empty state are means over any states that are degenerate with them. Those within 0.3 eV can differ, since a flatter band nearby can outweigh that state.", "The rest of the states lies in shells that aren't named, such as most elements' outer s, or in no orbital, as between the atoms. Most metals' empty p shells aren't projected on, so their neighbours' counts and shares take in part of that weight.", "The empty d shell of Sr is projected on for the shares, and not for the counts.", "The d shell of Sr is wide enough to take in part of the neighbours' states, so its weight in the filled states can be too high.", "These states are calculated without spin–orbit coupling, which would split Hf 5d.", "The remaining notes are on the crystal's structure and ground state.", "The gap in r²SCAN+rVV10 is typically 20 to 30% too narrow, by our tests."], "values": {"filled_shells": {"Hf 5d": {"electrons_per_atom": 3.1, "centre_eV": null, "lower_mark_eV": null, "upper_mark_eV": -0.9}, "P 3p": {"electrons_per_atom": 4.6, "centre_eV": -1.08, "lower_mark_eV": -2.2, "upper_mark_eV": -0.2}}, "shares_within_0.3_eV_of_the_valence_band_top_percent": {"P 3p": 79, "Sr 4d": 18, "Hf 5d": 1, "the rest": 3}, "shares_within_0.3_eV_of_the_conduction_band_bottom_percent": {"Sr 4d": 70, "Hf 5d": 17, "P 3p": 7, "the rest": 6}, "shares_of_the_highest_filled_state_percent": {"P 3p": 83, "Sr 4d": 14, "Hf 5d": 1, "the rest": 2}, "shares_of_the_lowest_empty_state_percent": {"Sr 4d": 75, "Hf 5d": 15, "P 3p": 5, "the rest": 5}}, "structure": {"cell": {"a": 12.745}, "sites": [["Sr", "8e", 0.1504, 0.1504, 0.1504], ["Sr", "24i", 0.0918, 0.3501, 0.8607], ["Hf", "2a", 0, 0, 0], ["Hf", "6c", 0.25, 0.5, 0], ["P", "8e", 0.3882, 0.3882, 0.3882], ["P", "24i", 0.1103, 0.357, 0.6181]], "relaxed_in": "r²SCAN+rVV10", "starting_structure": "a guess, made by putting other elements into another crystal's structure, and relaxing or resizing it with learned potentials"}, "ground_state": {"method": "r²SCAN+rVV10", "program": "our DFT code", "energy_above_hull_meV_per_atom": 0, "magnetic_order": "none"}, "notes_on_the_results": {"notes": ["Part of Hf 5d lies far down, among the s bands, which pull its lower mark down to −6.9 eV, and can pull its centre too, which comes out at −1.84 eV, so neither is given as a value."]}, "run_times": {"this_property": ["Our DFT code, r²SCAN+rVV10 single point with density of states, 2 runs (72 atoms, 3×3×3 k-mesh, 5×5×5 k-mesh for the density of states): 13 to 16 min each on 16 vCPUs (Intel Xeon).", "Of these, the runs added for the analysis of the shells (methods run: r²SCAN+rVV10) used 4.2 vCPU-hours.", "Of these, the runs added for the analysis of the band edges (methods run: r²SCAN+rVV10) used 3.4 vCPU-hours.", "A calculation may also rest on runs that weren't added for it."]}}